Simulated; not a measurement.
{"formula": "TaNb12Pd3", "space_group": "Pmmm", "property": "Bader charges", "method": {"name": "r²SCAN, with Bader's analysis of the density", "program": "our DFT code", "known_error": "In our tests on over 100 crystals, our DFT code's and VASP's mean charges of an element differed by 0.01 e in the median, and by about 0.3 e at most, in perchlorates, where our DFT code's match a calculation with all the electrons."}, "notes": ["Sites are numbered by element in the order of the structure's list, and are given only where an element's atoms differ by 0.05 e or more.", "A Bader charge is not an oxidation state: in a salt it's usually smaller, and in an alloy it also counts how the atoms share the space.", "Our own script averages the atoms' charges, and gives any maximum of the density on a bond between two like atoms of a non-metal or metalloid to those atoms.", "Electrons between the atoms, as in an electride, count as an atom's unless the density has a maximum there.", "The values leave out spin–orbit coupling."], "values": {"mean_charges_e": {"Ta": -0.51, "Nb": 0.44, "Pd": -1.6}, "charges_of_unlike_sites_e": {"Nb1": 0.36, "Nb2": 0.54, "Nb3": 0.4, "Nb4": 0.49, "Nb5": 0.43}, "mean_basin_volumes_Å3": {"Ta": 20.0, "Nb": 16.6, "Pd": 21.0}}, "structure": {"cell": {"a": 5.205, "b": 5.197, "c": 10.411}, "sites": [["Ta", "1a", 0, 0, 0], ["Nb", "2o", 0.5, 0.2498, 0], ["Nb", "2p", 0.5, 0.2511, 0.5], ["Nb", "2r", 0, 0.5, 0.1302], ["Nb", "2r", 0, 0.5, 0.3794], ["Nb", "4w", 0.2486, 0, 0.2501], ["Pd", "1c", 0, 0, 0.5], ["Pd", "2t", 0.5, 0.5, 0.2526]], "relaxed_in": "r²SCAN", "starting_structure": "a guess, made by putting other elements into another crystal's structure, and relaxing or resizing it with learned potentials"}, "ground_state": {"method": "r²SCAN", "program": "our DFT code", "energy_above_hull_meV_per_atom": 23, "magnetic_order": "none"}, "run_times": {"this_property": ["Our DFT code, r²SCAN single point with Bader charges (16 atoms, 320 k-points): 35 s on 16 vCPUs (Intel Xeon)."]}}